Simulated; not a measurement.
{"material": "C2/c Ta₆S(10-1) on P2₁/m HfSe₃(001)", "family": "metals on semiconductors and insulators", "design": {"substrate": "HfSe3", "film": "Ta6S", "fit": 1}, "method": "One abrupt interface between two stoichiometric slabs in vacuum, at 0 K, with the film strained to the substrate. Indices are on the axes of each space group's standard setting. Each crystal was relaxed beforehand in r²SCAN+rVV10 in VASP. The learned potential PET-MAD ranked its faces and endings, and with D3 chose the arrangement, and but for magnetic metals and some other magnets set the film's thinning and inner displacements and each slab's far face, which DFT holds as they are. r²SCAN+rVV10 in our DFT code (PAW, 480 eV, dipole correction) relaxed up to 6 Å on each side of the interface, and the same atoms of each slab alone, for up to three pairs of endings. The values are those of the pair with the highest work of separation less the cost of its two cuts, which is the potential's less what the bare slabs gain in DFT. Band edges are those of the unstrained bulk crystals in HSE06, plus any spin–orbit shift from r²SCAN in VASP, lined up by the atoms' potentials in each slab's middle, and followed to the interface along any field there.", "check_against_measurements": {"summary": "The barriers were compared with published measurements on 249 pairs, whatever face was measured and with a pair's two barriers related by its measured gap, and were 0.45 eV off for electrons and 0.53 for holes (root mean square), with the largest misses on wide gaps. Their differences between two substrates under one metal beat predicting none, though for electrons only narrowly without the gaps of over 5 eV, but those between two metals on one substrate didn't: they were 0.44 eV off against 0.38, though 70% of those measured at 0.2 eV or more had the right sign. The works were compared with those of 62 pairs, mostly from liquid drops on ceramics or glass and then raised by 28% (the median by which the solid metals' calculated surface energies exceed their liquids' measured surface tensions), and were 0.76 J/m² too high on average, most of all on nitrides, SiC and diamond, and their differences were worse than predicting none (1.04 against 0.54 J/m²). The dipole is unchecked. Where two metals' barriers were calculated to differ by 0.65 eV or more, the measured difference was typically a third of that, so a ranking of metals is the calculation's, and may not hold in real contacts. The 25 electron barriers that were calculated at 0.6 eV or less, with 1.5 eV or more for holes, were 0.5 eV too low on average. About a fifth of the library was added after this comparison: most of its magnets, ordered alloys and semimetals, every crystal of over 24 atoms, and those with Pr, Nd or a noble gas. Eleven electron barriers with those metals, seven of them Cr's, were then 0.77 eV off, or 0.43 without Cr on BN, which was 2.2 eV too low. Three more were stopped unfinished.", "properties": {"electron barrier": {"bar": "missed, with an error in a change of substrate of 0.63 eV, against a bar of 0.40 and 1.31 for predicting no change", "least_change_taken_as_resolved": "0.65 eV"}, "hole barrier": {"bar": "missed, with an error in a change of substrate of 0.80 eV, against a bar of 0.40 and 1.71 for predicting no change", "least_change_taken_as_resolved": "0.8 eV"}}, "failed": {"a barrier's change between two metals on one substrate": "an error of 0.44 eV, against a bar of 0.40 and 0.38 for predicting no change", "work of separation": "an error in a change of 1.04 J/m², against a bar of 0.45 and 0.54 for predicting no change"}}, "known_limit": "Against measurements of liquid metals on crystals with a gap, this method's works of separation did worse than predicting no change. They are those of ideal, clean faces, and can be many times the measured ones, above all on diamond, SiC and nitrides.", "warnings": ["Only those faces of Ta₆S that have small cells were tried, so it may have one of lower energy.", "Nothing tests how far the two crystals would react in time, or whether this interface could be grown. Other faces, endings or oxygen contents can give very different values."], "caution": "Some of these results are doubtful; see the notes after them.", "substrate": {"formula": "HfSe3", "space_group": "P2_1/m", "lattice_lengths_A": [5.377, 3.723, 9.495], "face": "(001)", "cells_in_the_ending": 1, "outer_planes_before_relaxing": "Se₂, Hf at 1.6 Å, Se at 2.6 Å", "on_the_relaxed_bare_face": "each element's outermost atom lies at a depth of 0.0 Å for Se and 1.6 Å for Hf", "hse06_gap_eV": 0.83, "r2scan_rvv10_gap_without_spin_orbit_coupling_eV": 0.45, "spin_orbit_coupling_included": true, "bare_ionisation_energy_eV": 5.64, "bare_electron_affinity_eV": 4.81}, "film": {"formula": "Ta6S", "space_group": "C2/c", "lattice_lengths_A": [14.161, 5.256, 14.791], "face": "(10-1)", "cells_in_the_ending": 1, "outer_planes_before_relaxing": "Ta₂, Ta₂ at 0.3 Å, Ta₂S₂ at 0.8 Å, Ta₂ at 1.2 Å", "on_the_relaxed_bare_face": "each element's outermost atom lies at a depth of 0.0 Å for Ta and 0.3 Å for S", "note": "The lattice lengths are the unstrained crystal's, and the bare levels the strained film's.", "bare_work_function_eV": 3.93}, "fit": "1 cell of Ta₆S(10-1) on 4 of HfSe₃(001), with [010] along [100], in 80.1 Å² and 152 atoms; the film is strained by +2.3% and −0.1% in the plane and −0.8% along its normal", "values": {"electron_barrier_eV": -0.02, "hole_barrier_eV": 0.85, "work_of_separation_J_per_m2": 2.5, "shortest_distance_across_A": 2.51, "interface_dipole_eV": -0.86}, "standard_errors": {"electron_barrier_eV": 0.2, "hole_barrier_eV": 0.2, "interface_dipole_eV": 0.2}, "definitions": {"electron_barrier_eV": "The substrate's conduction edge less the Fermi level.", "hole_barrier_eV": "The Fermi level less the substrate's valence edge.", "work_of_separation_J_per_m2": "The energy to part the interface into two relaxed slabs, with the film still strained.", "shortest_distance_across_A": "The shortest distance between an atom of the substrate and one of the film.", "interface_dipole_eV": "How far joining raises the film's levels against the substrate's, from where a common vacuum level puts them.", "standard_errors": "Rough allowances for tied endings, a field in a slab, charge in r²SCAN's bands or a semimetal's gap on the k-mesh. They aren't statistical, and leave out the method's own error."}, "search": ["the learned potential PET-MAD, with D3's dispersion, relaxed 32 placings, and has a work of separation of 2.80 J/m² for this one", "HfSe₃ ends, before relaxing and in one cell of its face, in Se₂, Hf at 1.6 Å, Se at 2.6 Å", "Ta₆S ends, before relaxing and in one cell of its face, in Ta₂, Ta₂ at 0.3 Å, Ta₂S₂ at 0.8 Å, Ta₂ at 1.2 Å"], "other_endings": [], "bonding": "shortest distance across 2.51 Å (Ta–Se, the film's atom first); contacts within 1.17 times their covalent radii and 0.7 Å of both atoms' shortest: Ta–Se 21.2 per nm² at 2.51–2.81 Å", "structure": {"cell_A": [[0.0, 5.377, 0.0], [-14.892, 0.0, 0.0], [0.0, 0.0, 51.2]], "symbols": "Se Se Hf Se Se Hf Se Se Se Se Hf Se Se Hf Se Se Se Se Hf Se Se Hf Se Se Se Se Hf Se Se Hf Se Se Se Se Hf Se Se Hf Se Se Se Se Hf Se Se Hf Se Se Se Se Hf Se Se Hf Se Se Se Se Hf Se Se Hf Se Se Se Se Hf Se Se Hf Se Se Se Se Hf Se Se Hf Se Se Se Se Hf Se Se Hf Se Se Se Se Hf Se Se Hf Se Se Ta Ta Ta Ta S S Ta Ta Ta Ta Ta Ta Ta Ta Ta Ta Ta Ta Ta Ta Ta Ta S S Ta Ta Ta Ta Ta Ta Ta Ta S S Ta Ta Ta Ta Ta Ta Ta Ta Ta Ta Ta Ta Ta Ta Ta Ta S S Ta Ta Ta Ta", "substrate_atoms": 96, "positions_from_the_learned_potential_A": [[-10.24, 5.16, 6.67], [-10.24, 2.14, 6.69], [-8.38, 0.96, 8.29], [-8.38, 3.65, 9.28], [-10.24, 0.96, 10.26], [-10.24, 3.65, 11.25], [-8.38, 2.45, 12.85], [-8.38, 4.82, 12.88], [-10.24, 1.01, 16.09], [-10.24, 3.38, 16.12], [-8.38, 2.18, 17.72], [-8.38, 4.88, 18.7], [-10.24, 2.18, 19.68], [-10.24, 4.88, 20.66], [-8.38, 3.68, 22.26], [-8.38, 0.67, 22.29], [-10.24, 2.24, 25.5], [-10.24, 4.61, 25.54], [-8.38, 3.42, 27.13], [-8.42, 0.73, 28.25], [-10.23, 3.37, 29.15], [-10.42, 0.58, 30.13], [-6.88, 4.69, 32.61], [-8.77, 1.76, 31.98], [-6.51, 5.16, 6.67], [-6.52, 2.14, 6.69], [-4.66, 0.96, 8.29], [-4.65, 3.65, 9.28], [-6.52, 0.96, 10.26], [-6.52, 3.65, 11.25], [-4.65, 2.45, 12.85], [-4.65, 4.82, 12.88], [-6.52, 1.01, 16.09], [-6.52, 3.38, 16.12], [-4.65, 2.18, 17.72], [-4.65, 4.88, 18.7], [-6.52, 2.18, 19.68], [-6.52, 4.88, 20.66], [-4.65, 3.68, 22.26], [-4.65, 0.67, 22.29], [-6.52, 2.24, 25.5], [-6.52, 4.61, 25.54], [-4.65, 3.42, 27.13], [-4.65, 0.68, 28.22], [-6.57, 3.4, 29.17], [-6.52, 0.64, 30.11], [-3.77, 4.83, 32.36], [-4.75, 2.11, 31.37], [-2.79, 5.16, 6.67], [-2.8, 2.14, 6.69], [-0.93, 0.96, 8.29], [-0.93, 3.65, 9.28], [-2.79, 0.96, 10.26], [-2.79, 3.65, 11.25], [-0.93, 2.45, 12.85], [-0.93, 4.82, 12.88], [-2.79, 1.01, 16.09], [-2.79, 3.38, 16.12], [-0.93, 2.18, 17.72], [-0.93, 4.88, 18.7], [-2.79, 2.18, 19.68], [-2.79, 4.88, 20.66], [-0.93, 3.68, 22.26], [-0.93, 0.67, 22.29], [-2.79, 2.24, 25.5], [-2.79, 4.61, 25.54], [-0.93, 3.42, 27.13], [-1.04, 0.78, 28.06], [-2.75, 3.44, 29.15], [-2.72, 0.78, 30.2], [-0.53, 4.93, 31.38], [-1.32, 2.22, 32.33], [-13.96, 5.16, 6.67], [-13.97, 2.14, 6.69], [-12.1, 0.96, 8.29], [-12.1, 3.65, 9.28], [-13.96, 0.96, 10.26], [-13.96, 3.65, 11.25], [-12.1, 2.45, 12.85], [-12.1, 4.82, 12.88], [-13.96, 1.01, 16.09], [-13.96, 3.38, 16.12], [-12.1, 2.18, 17.72], [-12.1, 4.88, 18.7], [-13.96, 2.18, 19.68], [-13.96, 4.88, 20.66], [-12.1, 3.68, 22.26], [-12.1, 0.67, 22.29], [-13.96, 2.24, 25.5], [-13.96, 4.61, 25.54], [-12.1, 3.42, 27.13], [-12.02, 0.69, 28.02], [-13.93, 3.43, 29.06], [-13.95, 0.8, 29.76], [-11.13, 4.29, 32.18], [-12.36, 1.71, 31.53], [-6.35, 4.38, 44.53], [-13.8, 3.73, 44.52], [-12.47, 0.94, 44.42], [-5.02, 1.8, 44.43], [-9.92, 0.43, 44.28], [-2.47, 2.32, 44.27], [-0.41, 0.94, 43.73], [-7.86, 1.8, 43.74], [-3.73, 4.44, 43.55], [-11.18, 3.68, 43.55], [-8.44, 4.38, 42.6], [-0.99, 3.73, 42.59], [-13.32, 2.28, 42.18], [-5.87, 0.45, 42.19], [-5.84, 3.14, 42.09], [-13.28, 4.97, 42.08], [-10.73, 0.98, 41.89], [-3.28, 1.75, 41.88], [-0.67, 0.93, 40.79], [-8.12, 1.81, 40.8], [-3.77, 4.59, 40.52], [-11.21, 3.51, 40.51], [-9.19, 4.94, 40.35], [-1.74, 3.16, 40.34], [-6.79, 4.57, 39.91], [-14.23, 3.54, 39.9], [-12.84, 1.01, 39.62], [-5.43, 1.74, 39.63], [-2.89, 1.73, 38.66], [-10.3, 1.0, 38.66], [-8.99, 3.56, 38.34], [-1.54, 4.55, 38.35], [-6.57, 3.12, 37.98], [-13.99, 5.0, 37.97], [-11.95, 3.57, 37.73], [-4.53, 4.55, 37.74], [-0.24, 1.79, 37.53], [-7.7, 0.93, 37.5], [-5.01, 1.74, 36.46], [-12.44, 1.03, 36.4], [-9.9, 5.0, 36.09], [-2.5, 3.13, 36.11], [-2.45, 0.45, 36.04], [-9.89, 2.29, 36.01], [-7.34, 3.69, 35.8], [-14.73, 4.34, 35.79], [-12.02, 3.7, 34.69], [-4.71, 4.49, 34.72], [-0.35, 1.79, 34.65], [-7.84, 0.95, 34.44], [-5.81, 2.3, 34.24], [-13.32, 0.37, 34.17], [-3.44, 1.75, 33.72], [-10.79, 0.98, 33.67], [-9.15, 3.71, 33.6], [-1.68, 4.43, 33.67]], "relaxed_positions_A": [[-10.24, 5.16, 6.67], [-10.24, 2.14, 6.69], [-8.38, 0.96, 8.29], [-8.38, 3.65, 9.28], [-10.24, 0.96, 10.26], [-10.24, 3.65, 11.25], [-8.38, 2.45, 12.85], [-8.38, 4.82, 12.88], [-10.24, 1.01, 16.09], [-10.24, 3.38, 16.12], [-8.38, 2.18, 17.72], [-8.38, 4.88, 18.7], [-10.24, 2.18, 19.68], [-10.24, 4.88, 20.66], [-8.38, 3.68, 22.26], [-8.38, 0.67, 22.29], [-10.24, 2.24, 25.5], [-10.24, 4.61, 25.54], [-8.38, 3.42, 27.13], [-8.45, 0.73, 28.21], [-10.23, 3.38, 29.13], [-10.43, 0.6, 30.12], [-7.05, 4.68, 32.34], [-8.79, 1.8, 31.96], [-6.51, 5.16, 6.67], [-6.52, 2.14, 6.69], [-4.66, 0.96, 8.29], [-4.65, 3.65, 9.28], [-6.52, 0.96, 10.26], [-6.52, 3.65, 11.25], [-4.65, 2.45, 12.85], [-4.65, 4.82, 12.88], [-6.52, 1.01, 16.09], [-6.52, 3.38, 16.12], [-4.65, 2.18, 17.72], [-4.65, 4.88, 18.7], [-6.52, 2.18, 19.68], [-6.52, 4.88, 20.66], [-4.65, 3.68, 22.26], [-4.65, 0.67, 22.29], [-6.52, 2.24, 25.5], [-6.52, 4.61, 25.54], [-4.65, 3.42, 27.13], [-4.64, 0.68, 28.22], [-6.57, 3.42, 29.14], [-6.58, 0.7, 30.1], [-3.86, 4.82, 32.45], [-4.73, 2.07, 31.37], [-2.79, 5.16, 6.67], [-2.8, 2.14, 6.69], [-0.93, 0.96, 8.29], [-0.93, 3.65, 9.28], [-2.79, 0.96, 10.26], [-2.79, 3.65, 11.25], [-0.93, 2.45, 12.85], [-0.93, 4.82, 12.88], [-2.79, 1.01, 16.09], [-2.79, 3.38, 16.12], [-0.93, 2.18, 17.72], [-0.93, 4.88, 18.7], [-2.79, 2.18, 19.68], [-2.79, 4.88, 20.66], [-0.93, 3.68, 22.26], [-0.93, 0.67, 22.29], [-2.79, 2.24, 25.5], [-2.79, 4.61, 25.54], [-0.93, 3.42, 27.13], [-1.06, 0.78, 28.07], [-2.76, 3.44, 29.14], [-2.72, 0.74, 30.25], [-0.53, 4.92, 31.38], [-1.34, 2.25, 32.33], [-13.96, 5.16, 6.67], [-13.97, 2.14, 6.69], [-12.1, 0.96, 8.29], [-12.1, 3.65, 9.28], [-13.96, 0.96, 10.26], [-13.96, 3.65, 11.25], [-12.1, 2.45, 12.85], [-12.1, 4.82, 12.88], [-13.96, 1.01, 16.09], [-13.96, 3.38, 16.12], [-12.1, 2.18, 17.72], [-12.1, 4.88, 18.7], [-13.96, 2.18, 19.68], [-13.96, 4.88, 20.66], [-12.1, 3.68, 22.26], [-12.1, 0.67, 22.29], [-13.96, 2.24, 25.5], [-13.96, 4.61, 25.54], [-12.1, 3.42, 27.13], [-12.05, 0.7, 28.01], [-13.93, 3.46, 29.06], [-13.96, 0.86, 29.77], [-11.1, 4.33, 32.12], [-12.37, 1.73, 31.55], [-6.3, 4.36, 44.57], [-13.75, 3.71, 44.57], [-12.42, 0.92, 44.47], [-4.97, 1.78, 44.47], [-9.87, 0.41, 44.32], [-2.42, 2.3, 44.31], [-0.36, 0.92, 43.78], [-7.81, 1.78, 43.79], [-3.68, 4.42, 43.59], [-11.13, 3.66, 43.6], [-8.39, 4.36, 42.64], [-0.94, 3.71, 42.63], [-13.27, 2.26, 42.22], [-5.82, 0.43, 42.23], [-5.79, 3.12, 42.13], [-13.23, 4.95, 42.12], [-10.68, 0.96, 41.93], [-3.23, 1.73, 41.93], [-0.62, 0.91, 40.84], [-8.07, 1.78, 40.84], [-3.72, 4.57, 40.56], [-11.16, 3.49, 40.56], [-9.14, 4.92, 40.4], [-1.69, 3.14, 40.38], [-6.74, 4.55, 39.95], [-14.18, 3.52, 39.94], [-12.79, 0.99, 39.66], [-5.38, 1.72, 39.67], [-2.84, 1.7, 38.7], [-10.25, 0.98, 38.7], [-8.95, 3.53, 38.38], [-1.5, 4.54, 38.39], [-6.52, 3.08, 38.02], [-13.95, 4.99, 38.01], [-11.9, 3.56, 37.74], [-4.49, 4.52, 37.79], [-0.2, 1.77, 37.55], [-7.66, 0.9, 37.54], [-4.99, 1.72, 36.45], [-12.41, 1.01, 36.39], [-9.85, 4.97, 36.11], [-2.45, 3.11, 36.14], [-2.41, 0.44, 36.07], [-9.85, 2.26, 36.03], [-7.31, 3.62, 35.84], [-14.68, 4.32, 35.81], [-11.99, 3.67, 34.71], [-4.66, 4.48, 34.88], [-0.33, 1.76, 34.66], [-7.82, 0.88, 34.37], [-5.85, 2.35, 34.23], [-13.31, 0.33, 34.19], [-3.45, 1.74, 33.76], [-10.77, 0.97, 33.67], [-9.16, 3.7, 33.59], [-1.7, 4.41, 33.69]], "largest_force_eV_per_A": 0.066}, "notes_on_the_results": {"warnings": ["The Fermi level has reached r²SCAN's own conduction band, whose carriers hold it back, so the barriers are less sure. The edges are read just behind the relaxed atoms.", "A negative barrier's size isn't reliable, since the edges were corrected after the charge had settled, and the k-mesh misses the band's extremum. It means that there is little or no barrier, and that the other is about the gap.", "The joined cell has rearranged, moving an atom of Se in HfSe₃ by 1.5 Å, and another search could end elsewhere."]}, "run_times": ["structure search with the learned potential PET-MAD and D3 (152 atoms): 251 s on 16 vCPUs (AMD EPYC).", "r²SCAN+rVV10 potentials and edges of a bulk crystal in our DFT code (8 atoms): 6 s on 16 vCPUs (AMD EPYC).", "HSE06 band edges of a bulk crystal in our DFT code (8 atoms): 15 s on 16 vCPUs (AMD EPYC).", "r²SCAN+rVV10 relaxation of a slab in our DFT code, 3 runs (56 to 152 atoms): 203 to 2,578 s each on 16 vCPUs (Intel Xeon).", "r²SCAN+rVV10 single point of a slab in our DFT code, 3 runs (56 to 152 atoms): 70 to 654 s each on 16 vCPUs (Intel Xeon)."]}